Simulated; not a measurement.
{"property": "how strain changes a point defect's energies", "host": "wurtzite GaN", "formula": "GaN", "defect": "Fe on a site of Ga paired with an interstitial F", "symbol": "Fe_Ga–F_i", "method": "Plane-wave PAW DFT, in a supercell of 300 sites with one k-point at Γ, Gaussian smearing of 0.01 eV and no symmetry, at 0 K and without vibrations, dispersion or spin–orbit coupling. Each charge starts from its own lowest site, structure and spin, which a search of many sites, rebonded shapes and random moves had found in r²SCAN and HSE06, without strain and with an older build. HSE06 relaxed the atoms to 0.005 eV/Å without strain, and to 0.01 at each strain of the series. DD-r²SCAN and r²SCAN each moved the atoms again, without strain. Each method has its own lattice and elastic constants, and its cutoff's middle is 510 eV in HSE06, 570 eV in DD-r²SCAN and 570 eV in r²SCAN. DD-r²SCAN is a dielectric-dependent global hybrid on r²SCAN, whose 18.4% of exact exchange is the inverse of r²SCAN's optical permittivity. G₀W₀ gives only the slope of the host's gap, on r²SCAN's orbitals and lattice and among 6×6×2 k-points, and warned that its gap or screening isn't converged. Each relaxed cell was searched for lower electronic states, with an open shell's net spin held. A strained one starts from the unstrained structure and magnetic order, so another form may come lower under strain. Dipoles come from the stress less the perfect supercell's, averaged over the defect's own symmetry. Charged formation energies have Kumagai and Oba's correction, with r²SCAN's static permittivity and its slope in the strain. Their dipoles take the band edge's own slope, in place of the program's estimated offset.", "known_error": "Against measurements, and as a share of their mean size, HSE06 missed the volumes of 12 dopants in Si, Ge, GaAs and diamond by 20% on average, the pressure shifts of 16 levels in Si, Ge, GaAs and InP by 19%, and the traceless dipoles of 6 defects in Si and diamond by 26%, with every clear sign right. Most of those levels' shifts are largely the band's own. No other host was checked, and so no oxide or nitride.", "definitions": "Strain and stress are positive in tension. The conventional cell's a lies along x and its b in the plane of x and y, and tensors are listed as xx, yy, zz, yz, xz and xy. The elastic dipole is minus the formation energy's slope in the strain, with the atoms' chemical potentials fixed. The relaxation volume is that energy's slope in the pressure, where 1 Å³ is 6.24 meV/GPa. It's the crystal's change of volume at a fixed number of sites. An atom's listed neighbours are only its nearest, and may leave out bonds that are over about a tenth longer. A charged defect's values depend on where its electrons go, and have the Fermi level tied to the valence band's top unless they name the conduction band. Where a strain splits either edge, dipoles and slopes take its mean, while the series takes the highest valence state and the lowest conduction one. Under biaxial strain the crystal is a film on the named plane with a free face, and under uniaxial stress a bar along the named direction with free sides, both by linear elasticity. Slopes are for the printed orientation under each equivalent plane or direction. The series takes at each sign the one that lowers the energy most, as if the defect could turn. The values hold only for the printed form and its copies under the host's symmetry. Any form on an unlike site or along an unlike bond (basal instead of along c, or the reverse) wasn't strained, though it can lie close in energy and have slopes of the other sign.", "notes": ["By the search it can also take the charge 0 and +1, at which it wasn't strained."], "host_crystal": {"space_group": "P6_3mc", "a_b_c_Å": {"HSE06": [3.185, 3.185, 5.178], "DD-r²SCAN": [3.171, 3.171, 5.157], "r²SCAN": [3.184, 3.184, 5.184]}, "volume_per_atom_Å3": {"HSE06": 11.37, "DD-r²SCAN": 11.23, "r²SCAN": 11.38}, "bulk_modulus_GPa": {"HSE06": 199, "DD-r²SCAN": 209, "r²SCAN": 196}, "elastic_constants_in_HSE06_GPa": {"C11": 368, "C12": 134, "C13": 96, "C33": 402, "C44": 101, "C66": 117}, "band_gap_eV": {"HSE06": 3.22, "DD-r²SCAN": 3.81, "r²SCAN": 2.37}, "gap_under_pressure_meV_per_GPa": {"HSE06": 38.6, "DD-r²SCAN": 37.6, "r²SCAN": 35.7, "G₀W₀": 46.2}, "dipole_to_add_per_unit_charge_for_the_conduction_band_in_HSE06_eV": [5.9, 5.9, 11.2, 0.0, 0.0, 0.0]}, "states": [{"charge": -1, "net_spin_μB": 5, "structure_in_HSE06": {"point_group_within_0.04_Å": "m", "in_words": "One Fe has 1 F at 1.95 Å and 4 N at 1.99 to 2.06 Å, and lies on a site of Ga, which in the perfect crystal has 4 neighbours at a mean 1.95 Å. One F lies between the sites, with 1 Fe at 1.95 Å, 2 Ga at 1.99 Å and 3 N at 2.31 to 2.32 Å. The largest moments, in μB, are 4.08 on Fe, 0.15 on N, 0.15 on N and 0.14 on N.", "nearest_atoms_Å": ["Fe 0.00 0.90 -0.38", "F 0.00 -0.90 0.38", "Ga -1.58 -1.84 -0.37", "Ga 1.58 -1.84 -0.37", "N 0.00 2.78 -1.02", "N 1.69 0.01 -1.09", "N -1.69 0.01 -1.09", "N 0.00 1.02 1.67", "N -1.68 -1.90 1.64", "N 1.68 -1.90 1.64"]}, "Bader_charges_and_volumes_in_HSE06": "Fe +1.69 e and 8.9 Å³; F -0.84 e and 8.1 Å³; the perfect host's Ga +1.69 e and 9.1 Å³; the perfect host's N -1.69 e and 13.7 Å³", "elastic_dipole_eV": {"HSE06": [10.7, 11.0, 13.2, 0.2, 0.0, 0.0], "DD-r²SCAN": [11.1, 11.4, 13.9, 0.2, 0.0, 0.0], "r²SCAN": [10.2, 10.6, 13.2, 0.1, 0.0, 0.0]}, "relaxation_volume_Å3": {"HSE06": 9.4, "DD-r²SCAN": 9.3, "r²SCAN": 9.2}, "relaxation_volume_with_the_Fermi_level_at_the_conduction_band_Å3": {"HSE06": 3.2, "DD-r²SCAN": 3.3, "r²SCAN": 3.5}, "slopes_of_the_formation_energy": {"meV_per_%_of_biaxial_strain": {"(0 0 1)": {"HSE06": -153, "DD-r²SCAN": -158, "r²SCAN": -146}}, "meV_per_%_of_strain_under_uniaxial_stress": {"[1 0 0]": {"HSE06": -50, "DD-r²SCAN": -51, "r²SCAN": -46}, "[1 1 0], [0 1 0]": {"HSE06": -53, "DD-r²SCAN": -54, "r²SCAN": -51}}}}], "agreement_of_the_methods": "Each of the defect's volumes and slopes has 3 methods. Of the 5 that aren't close to zero, they agree on every sign, and their range is a median 8% of the largest size.", "series_in_HSE06": {"hydrostatic_pressure": {"volume_change_%": [-1.5, 0.0, 1.5], "pressure_GPa": [3.09, 0.0, -2.88], "band_gap_eV": [3.341, 3.225, 3.11], "charge_-1": {"change_in_formation_energy_meV": [177, 0, -172], "mean_distance_from_Fe_to_its_1_nearest_F_Å": [1.944, 1.948, 1.951], "mean_distance_from_F_to_its_1_nearest_Fe_Å": [1.944, 1.948, 1.951]}}, "biaxial_strain_on_(0 0 1)": {"strain_%": [-2.0, -1.0, 0.0, 1.0, 2.0], "stress_GPa": [-9.77, -4.71, 0.0, 4.37, 8.4], "volume_change_per_unit_strain": 1.52, "band_gap_eV": [3.321, 3.282, 3.225, 3.094, 2.944], "rise_of_the_valence_top_beyond_its_mean_slope_meV": [15, 4, 0, 62, 137], "charge_-1": {"change_in_formation_energy_meV": [294, 150, 0, -214, -439], "mean_distance_from_Fe_to_its_1_nearest_F_Å": [1.931, 1.939, 1.948, 1.956, 1.964], "mean_distance_from_F_to_its_1_nearest_Fe_Å": [1.931, 1.939, 1.948, 1.956, 1.964]}}, "uniaxial_stress_along_[1 0 0]_unless_another_is_named": {"strain_%": [-1.0, 0.0, 1.0], "stress_GPa": [-3.15, 0.0, 3.02], "volume_change_per_unit_strain": 0.52, "band_gap_eV": [3.206, 3.225, 3.166], "rise_of_the_valence_top_beyond_its_mean_slope_meV": [39, 0, 36], "charge_-1": {"direction": ["[1 0 0]", null, "[1 1 0]"], "change_in_formation_energy_meV": [12, 0, -88], "mean_distance_from_Fe_to_its_1_nearest_F_Å": [1.949, 1.948, 1.953], "mean_distance_from_F_to_its_1_nearest_Fe_Å": [1.949, 1.948, 1.953]}}}, "run_times": ["HSE06 relaxation and search for lower states of the perfect supercell, in the DFT code (300 atoms): 44 s on one H100.", "HSE06 relaxation and search for lower states, in the DFT code (301 atoms): 49 s on one H100.", "HSE06 relaxations and searches for lower states under strain of the perfect supercell, in the DFT code, 4 runs (300 atoms): 83 to 145 s each on one H200.", "HSE06 relaxations and searches for lower states under strain, in the DFT code (301 atoms): 320 s on one H100.", "DD-r²SCAN relaxation and search for lower states of the perfect supercell, in the DFT code (300 atoms): 58 s on one H200.", "DD-r²SCAN relaxation and search for lower states, in the DFT code (301 atoms): 65 s on one H100.", "r²SCAN relaxation and search for lower states of the perfect supercell, in the DFT code (300 atoms): 103 s on 32 vCPUs (AMD EPYC).", "r²SCAN relaxation and search for lower states, in the DFT code (301 atoms): 234 s on 32 vCPUs (AMD EPYC 9755)."]}